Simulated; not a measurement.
{"series": "Pairs of Ga on a site of Al with a defect on a site of Al in θ-Al2O3, at the charge +1", "what_changes": "the partner", "about": "These values are gathered from the members' own records, and the series may have further members that aren't given here. A pair of members is compared in the methods that have both. The methods disagree on it if two put it in opposite orders, each by more than any stated margin, and it's otherwise too close to tell if one is within that margin. Signs are counted likewise. A percentage is null where the mean size is within the margin. Agreement between methods doesn't show that they're right.", "quantities": [{"quantity": "the relaxation volume with the Fermi level tied to the conduction band's edge, in Å³", "methods_and_checks": ["Plane-wave PAW DFT, from supercells' stresses, with each method on its own lattice. Against measurements, and as a share of their mean size, HSE06 missed the volumes of 12 dopants in Si, Ge, GaAs and diamond by 20% on average, the pressure shifts of 16 levels in Si, Ge, GaAs and InP by 19%, and the traceless dipoles of 6 defects in Si and diamond by 26%, with every clear sign right. Most of those levels' shifts are largely the band's own. No other host was checked, and so no oxide or nitride."], "members": [{"member": "Hf on a site of Al", "HSE06": 20.7, "DD-r²SCAN": 20.4, "r²SCAN": 20.2}, {"member": "Si on a site of Al", "HSE06": 8.0, "DD-r²SCAN": 7.7, "r²SCAN": 7.7}], "agreement": {"margin": 0.7, "all methods": {"on_each_member's_sign": {"agree": 2, "disagree": 0}, "on_each_pair's_order": {"agree": 1, "disagree": 0}}, "DD-r²SCAN against HSE06": {"on_each_member's_sign": {"agree": 2, "disagree": 0}, "on_each_pair's_order": {"agree": 1, "disagree": 0}, "mean_difference": -0.3, "mean_absolute_difference_as_percent_of_the_mean_size": 2.1, "mean_absolute_difference_in_changes_between_members_as_percent_of_their_mean_size": 0.0}, "r²SCAN against HSE06": {"on_each_member's_sign": {"agree": 2, "disagree": 0}, "on_each_pair's_order": {"agree": 1, "disagree": 0}, "mean_difference": -0.4, "mean_absolute_difference_as_percent_of_the_mean_size": 2.8, "mean_absolute_difference_in_changes_between_members_as_percent_of_their_mean_size": 1.6}}}]}